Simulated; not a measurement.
{"material": "Fddd Sc₂S₃(001) on F-43m SiC(110)", "family": "junctions of semiconductors and insulators", "design": {"substrate": "SiC", "film": "Sc2S3", "fit": 1}, "method": "One abrupt interface between two stoichiometric slabs in vacuum, at 0 K, with the film strained to the substrate. Indices are on the axes of each space group's standard setting. Each crystal was relaxed beforehand in r²SCAN+rVV10 in VASP. The learned potential PET-MAD ranked its faces and endings, and with D3 chose the arrangement, and but for magnetic metals and some other magnets set the film's thinning and inner displacements and each slab's far face, which DFT holds as they are. r²SCAN+rVV10 in our DFT code (PAW, 480 eV, dipole correction) relaxed up to 6 Å on each side of the interface, and the same atoms of each slab alone, for up to three pairs of endings. The values are those of the pair with the highest work of separation less the cost of its two cuts, which is the potential's less what the bare slabs gain in DFT. Band edges are those of the unstrained bulk crystals in HSE06, plus any spin–orbit shift from r²SCAN in VASP, lined up by the atoms' potentials in each slab's middle, and followed to the interface along any field there.", "check_against_measurements": {"summary": "The valence offsets were compared with published measurements on 103 pairs, whatever face was measured, and the conduction offsets on 40, many of them derived from measured gaps. They were 0.91 and 0.93 eV off (root mean square). Half of the valence offsets were within 0.38 eV, but 19 missed by over 1 eV, and the worst by 3.9 eV. Sorted afterwards, those with a face that is said to be made neutral by a partly filled plane, or with a warning of a field, did no better than predicting no change, and those with a gap of over 6 eV were about 1.2 eV off. The work and the dipole are unchecked. About a fifth of the library was added after this comparison: most of its magnets, ordered alloys and semimetals, every crystal of over 24 atoms, and those with Pr, Nd or a noble gas.", "properties": {"valence offset": {"bar": "missed, with a mean error in a change of 0.92 eV, against a bar of 0.35 and 1.76 for predicting no change", "least_change_taken_as_resolved": "0.95 eV"}, "conduction offset": {"bar": "missed, with a mean error in a change of 0.70 eV, against a bar of 0.35 and 1.42 for predicting no change", "least_change_taken_as_resolved": "0.95 eV"}}}, "known_limit": "Our DFT code often warns that a k-mesh, which is shifted off Γ, lacks the crystal's symmetry. For 107 bulk crystals with that warning, the HSE06 gaps were within 0.1 eV of VASP's. Its effect on the slabs is untested.", "warnings": ["Nothing tests how far the two crystals would react in time, or whether this interface could be grown. Other faces, endings or oxygen contents can give very different values."], "caution": "Some of these results are doubtful; see the notes after them.", "substrate": {"formula": "SiC", "space_group": "F-43m", "lattice_lengths_A": [4.35, 4.35, 4.35], "face": "(110)", "cells_in_the_ending": 1, "outer_planes_before_relaxing": "SiC, SiC at 1.5 Å", "on_the_relaxed_bare_face": "each element's outermost atom lies at a depth of 0.0 Å for C and 0.2 Å for Si", "hse06_gap_eV": 2.22, "r2scan_rvv10_gap_without_spin_orbit_coupling_eV": 1.68, "spin_orbit_coupling_included": false, "bare_ionisation_energy_eV": 6.72, "bare_electron_affinity_eV": 4.5}, "film": {"formula": "Sc2S3", "space_group": "Fddd", "lattice_lengths_A": [7.385, 10.382, 22.053], "face": "(001)", "cells_in_the_ending": 1, "outer_planes_before_relaxing": "ScS₂, Sc₂S₂ at 1.8 Å", "on_the_relaxed_bare_face": "each element's outermost atom lies at a depth of 0.0 Å for S and 0.2 Å for Sc", "note": "The lattice lengths are the unstrained crystal's, and the bare levels the strained film's.", "hse06_gap_eV": 1.93, "r2scan_rvv10_gap_without_spin_orbit_coupling_eV": 1.31, "spin_orbit_coupling_included": false, "bare_ionisation_energy_eV": 6.09, "bare_electron_affinity_eV": 4.16}, "fit": "2 cells of Sc₂S₃(001) on 6 of SiC(110), with [100] along [1-1-1], in 80.3 Å² and 224 atoms; the film is strained by +2.6% and +2.0% in the plane and −0.9% along its normal", "values": {"valence_offset_eV": -0.34, "conduction_offset_eV": -0.64, "work_of_separation_J_per_m2": 1.08, "shortest_distance_across_A": 2.15, "interface_dipole_eV": -0.97, "alignment": "staggered (type II), with the lower conduction edge in Sc₂S₃ and the higher valence edge in SiC"}, "standard_errors": {}, "definitions": {"valence_offset_eV": "The film's valence edge less the substrate's.", "conduction_offset_eV": "The film's conduction edge less the substrate's.", "work_of_separation_J_per_m2": "The energy to part the interface into two relaxed slabs, with the film still strained.", "shortest_distance_across_A": "The shortest distance between an atom of the substrate and one of the film.", "interface_dipole_eV": "How far joining raises the film's levels against the substrate's, from where a common vacuum level puts them."}, "search": ["the learned potential PET-MAD, with D3's dispersion, relaxed 32 placings, and has a work of separation of 1.16 J/m² for this one", "SiC ends, before relaxing and in one cell of its face, in SiC, SiC at 1.5 Å", "Sc₂S₃ ends, before relaxing and in one cell of its face, in ScS₂, Sc₂S₂ at 1.8 Å"], "other_endings": [], "bonding": "shortest distance across 2.15 Å (Sc–C, the film's atom first); contacts within 1.17 times their covalent radii and 0.7 Å of both atoms' shortest: Sc–C 2.5 per nm² at 2.15–2.21 Å, S–Si 5.0 per nm² at 2.18–2.44 Å, Sc–Si 1.2 per nm² at 2.82 Å", "structure": {"cell_A": [[6.152, 4.35, 0.0], [-6.152, 8.701, 0.0], [0.0, 0.0, 51.84]], "symbols": "Si C Si C Si C Si C Si C Si C Si C Si C Si C Si C Si C Si C Si C Si C Si C Si C Si C Si C Si C Si C Si C Si C Si C Si C Si C Si C Si C Si C Si C Si C Si C Si C Si C Si C Si C Si C Si C Si C Si C Si C Si C Si C Si C Si C Si C Si C Si C Si C Si C Si C Si C Si C Si C Si C Si C Si C Si C Si C Si C Si C Si C Si C Si C Si C Si C Si C Si C Si C Si C Si C Si C Si C Sc S S Sc S S Sc S S Sc Sc S S Sc S S Sc S S Sc Sc S S Sc S S Sc S S Sc Sc S S Sc S S Sc S S Sc Sc S S Sc S S Sc S S Sc Sc S S Sc S S Sc S S Sc Sc S S Sc S S Sc S S Sc Sc S S Sc S S Sc S S Sc", "substrate_atoms": 144, "positions_from_the_learned_potential_A": [[-1.54, 6.3, 6.77], [-3.08, 5.48, 6.54], [-3.08, 4.35, 8.01], [-1.54, 7.64, 8.04], [-1.54, 6.52, 9.61], [-3.08, 5.43, 9.59], [-3.08, 4.35, 11.13], [-1.54, 7.62, 11.13], [-1.54, 6.53, 12.67], [-3.08, 5.44, 12.67], [3.08, 8.7, 14.21], [-1.54, 7.61, 14.21], [-1.54, 6.53, 15.74], [-3.08, 5.44, 15.74], [3.08, 8.7, 17.28], [-1.54, 7.61, 17.28], [-1.54, 6.52, 18.82], [-3.07, 5.43, 18.84], [3.08, 8.68, 20.38], [-1.54, 7.62, 20.36], [-1.56, 6.54, 21.93], [-3.05, 5.42, 21.96], [3.08, 8.51, 23.41], [-1.57, 7.74, 23.38], [-1.54, 10.65, 6.77], [-3.08, 9.83, 6.54], [-3.08, 8.7, 8.01], [4.61, 3.29, 8.04], [-1.54, 10.87, 9.61], [-3.08, 9.79, 9.59], [-3.08, 8.7, 11.13], [4.61, 3.27, 11.13], [-1.54, 10.88, 12.67], [-3.08, 9.79, 12.67], [-3.08, 8.7, 14.21], [-1.54, 11.96, 14.21], [-1.54, 10.88, 15.74], [-3.08, 9.79, 15.74], [-3.08, 8.7, 17.28], [-1.54, 11.96, 17.28], [-1.54, 10.88, 18.81], [-3.08, 9.79, 18.81], [-3.09, 8.71, 20.34], [4.62, 3.27, 20.33], [-1.55, 10.88, 21.89], [-3.1, 9.85, 21.86], [-3.14, 8.69, 23.3], [-1.55, 11.95, 23.37], [1.53, 1.95, 6.77], [-0.0, 1.13, 6.54], [-0.0, 0.0, 8.01], [1.54, 3.29, 8.04], [1.54, 2.17, 9.61], [-0.0, 1.08, 9.59], [-0.0, 0.0, 11.13], [1.54, 3.27, 11.13], [1.54, 2.18, 12.67], [-0.0, 1.09, 12.67], [0.0, 13.05, 14.21], [1.54, 3.26, 14.21], [1.54, 2.18, 15.74], [0.0, 1.09, 15.74], [-0.0, 13.05, 17.28], [1.54, 3.26, 17.28], [1.54, 2.18, 18.83], [0.0, 1.09, 18.83], [-6.14, 8.69, 20.37], [1.53, 3.27, 20.36], [1.5, 2.2, 21.94], [0.01, 1.07, 21.94], [0.03, 12.82, 23.35], [1.5, 3.34, 23.41], [1.53, 6.3, 6.77], [-0.0, 5.48, 6.54], [-0.0, 4.35, 8.01], [1.54, 7.64, 8.04], [1.54, 6.52, 9.61], [-0.0, 5.43, 9.59], [-0.0, 4.35, 11.13], [1.54, 7.62, 11.13], [1.54, 6.53, 12.67], [-0.0, 5.44, 12.67], [0.0, 4.35, 14.21], [1.54, 7.61, 14.21], [1.54, 6.53, 15.74], [0.0, 5.44, 15.74], [0.0, 4.35, 17.28], [1.54, 7.61, 17.28], [1.54, 6.52, 18.81], [-0.0, 5.44, 18.82], [-0.01, 4.35, 20.37], [1.54, 7.6, 20.34], [1.53, 6.51, 21.91], [-0.03, 5.47, 21.92], [0.01, 4.31, 23.4], [1.52, 7.65, 23.32], [1.53, 10.65, 6.77], [-0.0, 9.83, 6.54], [-0.0, 8.7, 8.01], [-4.62, 7.64, 8.04], [1.54, 10.87, 9.61], [-0.0, 9.79, 9.59], [-0.0, 8.7, 11.13], [-4.62, 7.62, 11.13], [1.54, 10.88, 12.67], [-0.0, 9.79, 12.67], [0.0, 8.7, 14.21], [-4.61, 7.61, 14.21], [1.54, 10.88, 15.74], [0.0, 9.79, 15.74], [-0.0, 8.7, 17.28], [-4.61, 7.61, 17.28], [-4.61, 6.52, 18.82], [-0.0, 9.79, 18.8], [0.0, 8.7, 20.31], [-4.6, 7.6, 20.34], [-4.57, 6.52, 21.92], [0.01, 9.83, 21.84], [0.02, 8.52, 23.09], [-4.56, 7.62, 23.34], [4.61, 6.3, 6.77], [3.07, 5.48, 6.54], [3.08, 4.35, 8.01], [-1.54, 3.29, 8.04], [4.61, 6.52, 9.61], [3.07, 5.43, 9.59], [3.08, 4.35, 11.13], [-1.54, 3.27, 11.13], [4.61, 6.53, 12.67], [3.08, 5.44, 12.67], [3.08, 4.35, 14.21], [-1.54, 3.26, 14.21], [4.61, 6.53, 15.74], [3.08, 5.44, 15.74], [3.08, 4.35, 17.28], [-1.54, 3.26, 17.28], [-1.53, 2.18, 18.83], [3.08, 5.44, 18.81], [3.08, 4.35, 20.33], [-1.53, 3.25, 20.37], [-1.5, 2.16, 21.93], [3.09, 5.46, 21.9], [3.07, 4.09, 23.16], [-1.49, 3.23, 23.44], [-4.58, 9.36, 45.04], [-3.16, 7.37, 45.3], [0.14, 2.64, 45.3], [1.57, 10.44, 43.6], [0.04, 12.65, 43.46], [-3.05, 10.42, 43.46], [-1.51, 8.27, 43.55], [0.14, 2.79, 41.75], [-3.15, 7.23, 41.75], [-4.58, 9.36, 41.63], [1.57, 10.45, 39.88], [-3.15, 10.47, 39.82], [0.13, 12.6, 39.82], [-1.51, 11.53, 38.12], [-3.11, 7.14, 38.06], [0.1, 2.88, 38.06], [-4.58, 9.36, 37.99], [0.02, 12.51, 36.29], [-3.03, 10.56, 36.3], [1.57, 10.45, 36.23], [-1.5, 11.53, 34.41], [0.05, 2.94, 34.35], [-3.06, 7.07, 34.35], [4.64, 6.1, 32.66], [-2.98, 10.5, 32.59], [-0.03, 12.58, 32.59], [1.57, 3.92, 32.52], [-2.94, 7.16, 30.83], [-0.07, 2.86, 30.83], [-1.51, 11.54, 30.77], [4.62, 6.06, 28.98], [-0.19, 12.56, 28.71], [-2.84, 10.52, 28.71], [-4.52, 9.32, 27.32], [0.05, 2.89, 27.36], [-3.1, 7.11, 27.44], [-1.54, 11.53, 26.67], [-3.06, 9.85, 25.27], [-0.04, 0.23, 25.49], [-1.64, 7.75, 25.55], [1.57, 7.18, 45.04], [2.99, 5.2, 45.3], [0.14, 9.17, 45.3], [1.57, 3.92, 43.6], [0.04, 6.13, 43.46], [3.1, 8.24, 43.46], [4.65, 6.1, 43.55], [0.14, 9.32, 41.75], [3.0, 5.05, 41.75], [1.57, 7.18, 41.63], [1.57, 3.92, 39.88], [3.0, 8.29, 39.82], [0.13, 6.07, 39.82], [-1.51, 5.01, 38.12], [3.04, 4.96, 38.06], [0.1, 9.41, 38.06], [1.57, 7.18, 37.99], [0.02, 5.98, 36.29], [3.12, 8.38, 36.3], [1.57, 3.92, 36.23], [-1.5, 5.01, 34.41], [0.05, 9.47, 34.35], [3.09, 4.9, 34.35], [-1.51, 8.27, 32.66], [3.17, 8.32, 32.59], [-0.03, 6.05, 32.59], [1.57, 10.45, 32.52], [3.21, 4.99, 30.83], [-0.07, 9.38, 30.83], [-1.51, 5.01, 30.77], [-1.48, 8.31, 28.99], [0.03, 6.22, 28.98], [3.13, 8.15, 28.97], [1.55, 7.14, 27.07], [-0.09, 9.16, 26.92], [3.17, 5.18, 26.89], [-1.45, 4.98, 27.4], [3.03, 8.7, 25.66], [-0.04, 5.69, 25.39], [-1.44, 2.28, 25.47]], "relaxed_positions_A": [[-1.54, 6.3, 6.77], [-3.08, 5.48, 6.54], [-3.08, 4.35, 8.01], [-1.54, 7.64, 8.04], [-1.54, 6.52, 9.61], [-3.08, 5.43, 9.59], [-3.08, 4.35, 11.13], [-1.54, 7.62, 11.13], [-1.54, 6.53, 12.67], [-3.08, 5.44, 12.67], [3.08, 8.7, 14.21], [-1.54, 7.61, 14.21], [-1.54, 6.53, 15.74], [-3.08, 5.44, 15.74], [3.08, 8.7, 17.28], [-1.54, 7.61, 17.28], [-1.54, 6.53, 18.82], [-3.07, 5.43, 18.83], [3.09, 8.68, 20.38], [-1.54, 7.62, 20.36], [-1.55, 6.54, 21.92], [-3.06, 5.43, 21.95], [3.07, 8.54, 23.39], [-1.56, 7.72, 23.38], [-1.54, 10.65, 6.77], [-3.08, 9.83, 6.54], [-3.08, 8.7, 8.01], [4.61, 3.29, 8.04], [-1.54, 10.87, 9.61], [-3.08, 9.79, 9.59], [-3.08, 8.7, 11.13], [4.61, 3.27, 11.13], [-1.54, 10.88, 12.67], [-3.08, 9.79, 12.67], [-3.08, 8.7, 14.21], [-1.54, 11.96, 14.21], [-1.54, 10.88, 15.74], [-3.08, 9.79, 15.74], [-3.08, 8.7, 17.28], [-1.54, 11.96, 17.28], [-1.54, 10.88, 18.82], [-3.08, 9.8, 18.82], [-3.09, 8.71, 20.34], [4.62, 3.26, 20.37], [-1.55, 10.88, 21.93], [-3.1, 9.84, 21.88], [-3.15, 8.67, 23.29], [-1.55, 11.94, 23.47], [1.53, 1.95, 6.77], [-0.0, 1.13, 6.54], [-0.0, 0.0, 8.01], [1.54, 3.29, 8.04], [1.54, 2.17, 9.61], [-0.0, 1.08, 9.59], [-0.0, 0.0, 11.13], [1.54, 3.27, 11.13], [1.54, 2.18, 12.67], [0.0, 1.09, 12.67], [0.0, 13.05, 14.21], [1.54, 3.26, 14.21], [1.54, 2.18, 15.74], [0.0, 1.09, 15.74], [0.0, 13.05, 17.28], [1.54, 3.26, 17.28], [1.53, 2.18, 18.83], [0.0, 1.09, 18.83], [-6.14, 8.69, 20.37], [1.53, 3.27, 20.37], [1.51, 2.2, 21.95], [0.01, 1.07, 21.95], [0.04, 12.84, 23.36], [1.5, 3.32, 23.44], [1.53, 6.3, 6.77], [-0.0, 5.48, 6.54], [-0.0, 4.35, 8.01], [1.54, 7.64, 8.04], [1.54, 6.52, 9.61], [-0.0, 5.43, 9.59], [-0.0, 4.35, 11.13], [1.54, 7.62, 11.13], [1.54, 6.53, 12.67], [0.0, 5.44, 12.67], [0.0, 4.35, 14.21], [1.54, 7.61, 14.21], [1.54, 6.53, 15.74], [0.0, 5.44, 15.74], [0.0, 4.35, 17.28], [1.54, 7.61, 17.28], [1.54, 6.53, 18.82], [-0.0, 5.44, 18.83], [-0.01, 4.35, 20.37], [1.54, 7.6, 20.35], [1.53, 6.52, 21.92], [-0.02, 5.47, 21.92], [0.01, 4.31, 23.38], [1.52, 7.62, 23.38], [1.53, 10.65, 6.77], [-0.0, 9.83, 6.54], [-0.0, 8.7, 8.01], [-4.62, 7.64, 8.04], [1.54, 10.87, 9.61], [-0.0, 9.79, 9.59], [-0.0, 8.7, 11.13], [-4.62, 7.62, 11.13], [1.54, 10.88, 12.67], [0.0, 9.79, 12.67], [0.0, 8.7, 14.21], [-4.61, 7.61, 14.21], [1.54, 10.88, 15.74], [0.0, 9.79, 15.74], [0.0, 8.7, 17.28], [-4.61, 7.61, 17.28], [-4.61, 6.53, 18.82], [0.0, 9.79, 18.81], [0.0, 8.69, 20.33], [-4.6, 7.6, 20.35], [-4.58, 6.52, 21.92], [0.01, 9.83, 21.87], [0.03, 8.53, 23.14], [-4.56, 7.58, 23.38], [4.61, 6.3, 6.77], [3.07, 5.48, 6.54], [3.08, 4.35, 8.01], [-1.54, 3.29, 8.04], [4.61, 6.52, 9.61], [3.07, 5.43, 9.59], [3.08, 4.35, 11.13], [-1.54, 3.27, 11.13], [4.61, 6.53, 12.67], [3.08, 5.44, 12.67], [3.08, 4.35, 14.21], [-1.54, 3.26, 14.21], [4.61, 6.53, 15.74], [3.08, 5.44, 15.74], [3.08, 4.35, 17.28], [-1.54, 3.26, 17.28], [-1.53, 2.18, 18.82], [3.08, 5.44, 18.82], [3.08, 4.34, 20.35], [-1.53, 3.25, 20.37], [-1.5, 2.16, 21.92], [3.09, 5.46, 21.93], [3.06, 4.12, 23.22], [-1.5, 3.26, 23.42], [-4.6, 9.37, 45.01], [-3.18, 7.39, 45.27], [0.12, 2.66, 45.27], [1.55, 10.46, 43.57], [0.02, 12.67, 43.43], [-3.07, 10.43, 43.43], [-1.52, 8.29, 43.52], [0.12, 2.81, 41.72], [-3.17, 7.24, 41.72], [-4.6, 9.37, 41.6], [1.55, 10.46, 39.85], [-3.17, 10.48, 39.78], [0.12, 12.61, 39.78], [-1.53, 11.55, 38.09], [-3.13, 7.16, 38.02], [0.08, 2.9, 38.03], [-4.6, 9.38, 37.95], [-0.0, 12.53, 36.26], [-3.05, 10.57, 36.26], [1.55, 10.46, 36.2], [-1.52, 11.55, 34.38], [0.03, 2.96, 34.32], [-3.08, 7.09, 34.32], [4.62, 6.11, 32.63], [-3.0, 10.51, 32.56], [-0.05, 12.59, 32.56], [1.55, 3.94, 32.49], [-2.96, 7.18, 30.8], [-0.09, 2.87, 30.8], [-1.53, 11.55, 30.74], [4.59, 6.06, 28.91], [-0.25, 12.57, 28.67], [-2.82, 10.54, 28.66], [-4.53, 9.32, 27.35], [0.06, 2.91, 27.39], [-3.16, 7.11, 27.48], [-1.56, 11.51, 26.37], [-3.12, 9.82, 25.28], [-0.04, 0.3, 25.48], [-1.74, 7.68, 25.52], [1.55, 7.2, 45.01], [2.98, 5.21, 45.27], [0.12, 9.19, 45.27], [1.55, 3.93, 43.57], [0.02, 6.14, 43.43], [3.08, 8.26, 43.43], [4.63, 6.11, 43.52], [0.12, 9.33, 41.72], [2.98, 5.07, 41.72], [1.55, 7.2, 41.6], [1.55, 3.94, 39.85], [2.98, 8.31, 39.78], [0.12, 6.09, 39.78], [-1.53, 5.02, 38.09], [3.02, 4.98, 38.02], [0.08, 9.43, 38.03], [1.55, 7.2, 37.95], [-0.0, 6.0, 36.26], [3.1, 8.4, 36.26], [1.55, 3.94, 36.2], [-1.52, 5.02, 34.38], [0.03, 9.48, 34.32], [3.07, 4.91, 34.32], [-1.53, 8.29, 32.63], [3.16, 8.34, 32.56], [-0.05, 6.07, 32.56], [1.55, 10.46, 32.49], [3.19, 5.0, 30.8], [-0.09, 9.4, 30.8], [-1.53, 5.03, 30.74], [-1.49, 8.34, 28.93], [0.02, 6.27, 28.95], [3.12, 8.14, 28.94], [1.52, 7.14, 26.93], [-0.15, 9.15, 26.82], [3.17, 5.22, 26.79], [-1.45, 4.98, 27.4], [3.02, 8.76, 25.64], [-0.07, 5.66, 25.4], [-1.41, 2.36, 25.43]], "largest_force_eV_per_A": 0.042}, "notes_on_the_results": {"warnings": ["Alone, the slab of SiC has states deep in its gap, as a face that isn't fully reconstructed does. Its bare levels, the dipole and the work may therefore be far from a real surface's, and so may the line-up where the crystals hardly bond."]}, "run_times": ["structure search with the learned potential PET-MAD and D3 (224 atoms): 734 s on 16 vCPUs (AMD EPYC).", "r²SCAN+rVV10 potentials and edges of a bulk crystal in our DFT code, 2 runs (2 to 20 atoms): 6 s each on 16 vCPUs (AMD EPYC, Intel Xeon).", "HSE06 band edges of a bulk crystal in our DFT code (2 atoms): 8 s on 16 vCPUs (Intel Xeon).", "HSE06 band edges of a bulk crystal in our DFT code (20 atoms): 10 s on 60 vCPUs (AMD EPYC).", "r²SCAN+rVV10 relaxation of a slab in our DFT code, 3 runs (80 to 224 atoms): 69 to 600 s each on 16 vCPUs (Intel Xeon).", "r²SCAN+rVV10 single point of a slab in our DFT code, 3 runs (80 to 224 atoms): 68 to 285 s each on 16 vCPUs (Intel Xeon)."]}